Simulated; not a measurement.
{"formula": "Y5NiSb2", "space_group": "Pnma", "property": "Bader charges", "method": {"name": "r²SCAN+rVV10, with Bader's analysis of the density", "program": "our DFT code", "known_error": "In our tests on over 100 crystals, our DFT code's and VASP's mean charges of an element differed by 0.01 e in the median, and by about 0.3 e at most, in perchlorates, where our DFT code's match a calculation with all the electrons."}, "notes": ["Sites are numbered by element in the order of the structure's list, and are given only where an element's atoms differ by 0.05 e or more.", "A Bader charge is not an oxidation state: in a salt it's usually smaller, and in an alloy it also counts how the atoms share the space.", "Our own script averages the atoms' charges, and gives any maximum of the density on a bond between two like atoms of a non-metal or metalloid to those atoms.", "Electrons between the atoms, as in an electride, count as an atom's unless the density has a maximum there.", "The values leave out spin–orbit coupling."], "caution": "The crystal's structure or ground state is in some doubt; see the notes after the results.", "structure": {"cell": {"a": 12.14, "b": 8.745, "c": 7.96}, "sites": [["Y", "4c", 0.0009, 0.25, 0.0434], ["Y", "4c", 0.1927, 0.25, 0.6301], ["Y", "4c", 0.2944, 0.25, 0.1601], ["Y", "8d", 0.0675, 0.5371, 0.3201], ["Ni", "4c", 0.0113, 0.25, 0.4267], ["Sb", "8d", 0.1734, 0.0071, 0.9339]], "relaxed_in": "r²SCAN+rVV10", "starting_structure": "a guess, made by putting other elements into another crystal's structure, and relaxing or resizing it with learned potentials"}, "values": {"mean_charges_e": {"Y": 1.36, "Ni": -2.65, "Sb": -2.08}, "charges_of_unlike_sites_e": {"Y1": 1.24, "Y2": 1.46, "Y3": 1.53, "Y4": 1.29}, "mean_basin_volumes_Å3": {"Y": 19.2, "Ni": 33.4, "Sb": 40.9}}, "ground_state": {"method": "r²SCAN+rVV10", "program": "our DFT code", "energy_above_hull_meV_per_atom": 0, "magnetic_order": "ferromagnetic", "kind_of_order_is_decided_in_this_method": false}, "notes_on_the_results": {"notes": ["The remaining notes are on the crystal's structure and ground state.", "DFT often gives a metal weak moments that the real one lacks, so this one's may not be real."]}, "run_times": {"this_property": ["Our DFT code, r²SCAN+rVV10 single point with Bader charges (32 atoms, 120 k-points, spin-polarised): 7.2 min on 16 vCPUs (Intel Xeon)."]}}